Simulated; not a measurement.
{"material": "P3₂21 SiO₂(01-11) on Pnma Sr₃SiO(010)", "family": "junctions of semiconductors and insulators", "design": {"substrate": "Sr3SiO", "film": "SiO2", "fit": 1}, "method": "One abrupt interface between two stoichiometric slabs in vacuum, at 0 K, with the film strained to the substrate. Indices are on the axes of each space group's standard setting. Each crystal was relaxed beforehand in r²SCAN+rVV10 in VASP. The learned potential PET-MAD ranked its faces and endings, and with D3 chose the arrangement, and but for magnetic metals and some other magnets set the film's thinning and inner displacements and each slab's far face, which DFT holds as they are. r²SCAN+rVV10 in our DFT code (PAW, 480 eV, dipole correction) relaxed up to 6 Å on each side of the interface, and the same atoms of each slab alone, for up to three pairs of endings. The values are those of the pair with the highest work of separation less the cost of its two cuts, which is the potential's. That pair's bare film is then compared, by its shape, with a table, made once beforehand, of the substrates that this library's calculations relaxed for the same cut of its face. Here the most like of them lies clearly above the lowest in a cell that tiles this one, of those with no more paired anions. So the film is also started from that lowest slab, strained to fit, and relaxed and run in the same way as the search's. It ends 0.68 J/m² lower, so the work of separation, the film's bare levels and the dipole are that film's. The field that carries the film's band edges to the interface in the joined cell is still fitted with the search's own film. Band edges are those of the unstrained bulk crystals in HSE06, plus any spin–orbit shift, lined up by the atoms' potentials in each slab's middle, and followed to the interface along any field there. The spin–orbit shifts of Sr₃SiO are from r²SCAN in VASP.", "check_against_measurements": {"summary": "The valence offsets were compared with published measurements on 103 pairs, whatever face was measured, and the conduction offsets on 40, many of them derived from measured gaps. They were 0.91 and 0.93 eV off (root mean square). Half of the valence offsets were within 0.38 eV, but 19 missed by over 1 eV, and the worst by 3.9 eV. Sorted afterwards, those with a face that is said to be made neutral by a partly filled plane, or with a warning of a field, did no better than predicting no change, and those with a gap of over 6 eV were about 1.2 eV off. The work and the dipole are unchecked. About a fifth of the library was added after this comparison: most of its magnets, ordered alloys and semimetals, every crystal of over 24 atoms, and those with Pr, Nd or a noble gas.", "properties": {"valence offset": {"bar": "missed, with a mean error in a change of 0.92 eV, against a bar of 0.35 and 1.76 for predicting no change", "least_change_taken_as_resolved": "0.95 eV"}, "conduction offset": {"bar": "missed, with a mean error in a change of 0.70 eV, against a bar of 0.35 and 1.42 for predicting no change", "least_change_taken_as_resolved": "0.95 eV"}}}, "warnings": ["Nothing tests how far the two crystals would react in time, or whether this interface could be grown. Other faces, endings or oxygen contents can give very different values."], "caution": "Some of these results are doubtful; see the notes after them.", "substrate": {"formula": "Sr3SiO", "space_group": "Pnma", "lattice_lengths_A": [7.107, 10.057, 7.12], "face": "(010)", "cells_in_the_ending": 1, "outer_planes_before_relaxing": "Sr₂O, Sr₂Si₂ at 2.5 Å (the cut goes through a plane of Sr₄O₂, and leaves it partly filled, with Sr₂O)", "on_the_relaxed_bare_face": "each element's outermost atom lies at a depth of 0.0 Å for Sr, 0.2 Å for O and 2.3 Å for Si", "hse06_gap_eV": 0.68, "r2scan_rvv10_gap_without_spin_orbit_coupling_eV": 0.47, "spin_orbit_coupling_included": true, "bare_ionisation_energy_eV": 2.12, "bare_electron_affinity_eV": 1.43}, "film": {"formula": "SiO2", "space_group": "P3_221", "lattice_lengths_A": [4.874, 4.874, 5.383], "face": "(01-11)", "cells_in_the_ending": 1, "outer_planes_before_relaxing": "O, SiO at 0.9 Å, SiO₂ at 1.3 Å, SiO at 1.7 Å", "on_the_relaxed_bare_face": "each element's outermost atom lies at a depth of 0.0 Å for O and 0.9 Å for Si", "note": "The lattice lengths are the unstrained crystal's, and the bare levels the strained film's.", "hse06_gap_eV": 7.86, "r2scan_rvv10_gap_without_spin_orbit_coupling_eV": 6.59, "spin_orbit_coupling_included": false, "bare_ionisation_energy_eV": 9.2, "bare_electron_affinity_eV": 1.33}, "fit": "3 cells of SiO₂(01-11) on 2 of Sr₃SiO(010), with [1-101] along [10-1], in 101.2 Å² and 262 atoms; the film is strained by +3.9% and −2.6% in the plane and +0.2% along its normal", "values": {"valence_offset_eV": -5.72, "conduction_offset_eV": 1.46, "work_of_separation_J_per_m2": 2.02, "shortest_distance_across_A": 1.61, "interface_dipole_eV": 1.39, "alignment": "straddling (type I), with the lower conduction edge in Sr₃SiO and the higher valence edge in Sr₃SiO"}, "standard_errors": {}, "definitions": {"valence_offset_eV": "The film's valence edge less the substrate's.", "conduction_offset_eV": "The film's conduction edge less the substrate's.", "work_of_separation_J_per_m2": "The energy to part the interface into two relaxed slabs, with the film still strained.", "shortest_distance_across_A": "The shortest distance between an atom of the substrate and one of the film.", "interface_dipole_eV": "How far joining raises the film's levels against the substrate's, from where a common vacuum level puts them."}, "search": ["the learned potential PET-MAD, with D3's dispersion, relaxed 32 placings, and has a work of separation of 2.78 J/m² for this one, against its own bare slabs", "Sr₃SiO ends, before relaxing and in one cell of its face, in Sr₂O, Sr₂Si₂ at 2.5 Å (the cut goes through a plane of Sr₄O₂, and leaves it partly filled, with Sr₂O)", "SiO₂ ends, before relaxing and in one cell of its face, in O, SiO at 0.9 Å, SiO₂ at 1.3 Å, SiO at 1.7 Å", "SiO₂ is chiral, and the search may have laid it in either hand"], "other_endings": [], "bonding": "shortest distance across 1.61 Å (Si–O, the film's atom first); contacts within 1.17 times their covalent radii and 0.7 Å of both atoms' shortest: Si–O 2.0 per nm² at 1.61 Å, O–Sr 11.9 per nm² at 2.33–2.94 Å", "structure": {"cell_A": [[7.107, 7.12, 0.0], [-7.107, 7.12, 0.0], [0.0, 0.0, 60.48]], "symbols": "O Sr Sr Sr Sr Si Si Sr Sr O O Sr Sr Sr Sr Si Si Sr Sr O O Sr Sr Sr Sr Si Si Sr Sr O O Sr Sr Sr Sr Si Si Sr Sr O O Sr Sr Sr Sr Si Si Sr Sr O O Sr Sr Sr Sr Si Si Sr Sr O O Sr Sr Sr Sr Si Si Sr Sr O O Sr Sr Sr Sr Si Si Sr Sr O O Sr Sr Sr Sr Si Si Sr Sr O O Sr Sr Sr Sr Si Si Sr Sr O O Si O O Si O O Si O O Si O O Si O O Si O O Si O O Si O O Si O O Si O O Si O O Si O O Si O O Si O O Si O O Si O O Si O O Si O O Si O O Si O O Si O O Si O O Si O O Si O O Si O O Si O O Si O O Si O O Si O O Si O O Si O O Si O O Si O O Si O O Si O O Si O O Si O O Si O O Si O O Si O O Si O O Si O O Si O O Si O O Si O O Si O O Si O O Si O O Si O O Si O O Si O O Si O O Si O O Si O", "substrate_atoms": 100, "positions_from_the_learned_potential_A": [[3.63, 3.91, 7.73], [2.03, 5.37, 7.98], [-1.62, 12.12, 7.93], [-0.09, 7.72, 10.04], [-3.64, 9.92, 9.77], [3.83, 6.9, 10.08], [0.22, 3.66, 10.11], [-1.59, 12.23, 12.2], [1.99, 5.5, 12.19], [0.02, 0.05, 12.52], [-3.54, 10.63, 12.58], [1.6, 1.99, 12.86], [-1.99, 8.7, 12.86], [0.04, 6.72, 15.06], [3.6, 3.96, 15.06], [-3.67, 7.15, 15.06], [-0.12, 10.66, 15.06], [-1.95, 8.72, 17.28], [1.6, 1.96, 17.28], [3.55, 3.56, 17.57], [0.0, 0.0, 17.57], [1.95, 5.52, 17.86], [-1.6, 12.28, 17.86], [-0.04, 7.52, 20.09], [-3.6, 10.28, 20.09], [3.67, 7.1, 20.09], [0.12, 3.58, 20.09], [-1.6, 12.28, 22.31], [1.95, 5.52, 22.31], [0.0, 0.0, 22.6], [3.55, 3.56, 22.6], [1.6, 1.96, 22.89], [-1.95, 8.72, 22.89], [0.04, 6.72, 25.12], [3.6, 3.96, 25.12], [-3.67, 7.15, 25.12], [-0.12, 10.66, 25.12], [-1.88, 8.86, 27.26], [1.61, 1.77, 27.5], [3.52, 3.56, 27.65], [-0.03, 14.19, 27.5], [1.8, 5.36, 27.94], [5.35, 5.41, 28.09], [-0.16, 7.65, 29.97], [-3.63, 10.07, 30.2], [3.33, 7.23, 30.0], [0.08, 3.47, 30.12], [-1.25, 10.88, 32.85], [2.05, 5.33, 32.23], [-3.72, 10.36, 32.68], [-3.48, 3.91, 7.73], [-5.08, 5.37, 7.98], [-1.62, 5.0, 7.93], [-0.09, 0.6, 10.04], [3.47, 9.92, 9.77], [-3.28, 6.9, 10.08], [0.22, 10.78, 10.11], [-1.59, 5.11, 12.2], [-5.12, 5.5, 12.19], [0.02, 7.17, 12.52], [3.57, 10.63, 12.58], [1.6, 9.11, 12.86], [5.12, 8.7, 12.86], [0.04, 13.84, 15.06], [-3.51, 3.96, 15.06], [3.44, 7.15, 15.06], [-0.12, 3.54, 15.06], [5.15, 8.72, 17.28], [1.6, 9.08, 17.28], [3.55, 10.68, 17.57], [0.0, 7.12, 17.57], [-5.15, 5.52, 17.86], [-1.6, 5.16, 17.86], [-0.04, 0.4, 20.09], [3.51, 10.28, 20.09], [-3.44, 7.1, 20.09], [0.12, 10.71, 20.09], [-1.6, 5.16, 22.31], [-5.15, 5.52, 22.31], [0.0, 7.12, 22.6], [3.55, 10.68, 22.6], [1.6, 9.08, 22.89], [5.15, 8.72, 22.89], [0.04, 13.84, 25.12], [-3.51, 3.96, 25.12], [3.44, 7.15, 25.12], [-0.12, 3.54, 25.12], [5.27, 8.85, 27.95], [1.81, 8.99, 27.45], [-3.55, 3.58, 27.46], [-0.01, 7.14, 27.59], [-5.27, 5.35, 27.94], [-1.73, 5.15, 27.94], [5.62, 8.5, 32.32], [2.15, 9.7, 31.83], [-3.24, 7.14, 29.75], [-0.07, 10.77, 29.96], [-1.94, 5.37, 32.18], [-5.65, 6.43, 31.41], [-4.32, 4.83, 32.78], [0.31, 2.79, 52.75], [-1.82, 9.97, 51.19], [-4.9, 8.1, 51.82], [-3.03, 10.9, 51.6], [0.86, 1.94, 51.6], [-2.29, 8.48, 51.09], [-0.33, 5.58, 51.01], [-3.65, 7.56, 51.02], [1.24, 2.71, 50.18], [-3.94, 7.37, 49.45], [0.88, 2.73, 48.63], [-2.21, 10.35, 48.53], [-0.43, 3.66, 48.34], [3.51, 4.09, 48.17], [0.43, 1.3, 48.04], [2.23, 3.16, 47.84], [-0.83, 5.11, 47.76], [-3.34, 7.43, 46.92], [-1.11, 5.05, 46.17], [-3.58, 7.47, 45.32], [0.46, 3.22, 45.13], [-4.87, 8.39, 45.0], [-0.87, 4.12, 44.88], [3.14, 3.64, 44.75], [-2.2, 7.96, 44.63], [1.84, 2.73, 44.44], [-0.64, 5.06, 43.59], [1.6, 2.68, 42.84], [-0.87, 5.1, 41.99], [-3.94, 7.97, 41.8], [-2.16, 10.76, 41.67], [-5.27, 8.87, 41.55], [-1.26, 3.64, 41.43], [0.51, 5.59, 41.3], [-2.56, 7.47, 41.11], [2.07, 2.68, 40.26], [-2.8, 7.43, 39.51], [1.76, 2.79, 38.69], [-1.27, 5.71, 38.2], [0.47, 3.74, 38.47], [-2.66, 11.31, 38.19], [1.35, 1.38, 38.01], [3.11, 3.3, 37.94], [0.15, 5.12, 37.72], [-2.64, 7.54, 36.85], [0.05, 4.81, 36.14], [-2.64, 7.46, 35.25], [1.48, 3.21, 34.55], [-3.81, 8.37, 34.55], [0.12, 4.14, 34.69], [-2.95, 10.7, 35.08], [-1.24, 3.15, 34.51], [-4.1, 9.92, 34.19], [0.05, 5.2, 33.51], [0.31, 7.54, 52.75], [5.28, 7.59, 51.19], [2.21, 5.73, 51.82], [4.08, 8.53, 51.6], [0.86, 6.69, 51.6], [4.82, 6.11, 51.09], [-0.33, 10.33, 51.01], [3.46, 5.19, 51.02], [1.24, 7.46, 50.18], [3.17, 5.0, 49.45], [0.88, 7.48, 48.63], [4.89, 7.98, 48.53], [-0.43, 8.41, 48.34], [3.51, 8.84, 48.17], [0.43, 6.05, 48.04], [2.23, 7.91, 47.84], [-0.83, 9.85, 47.76], [3.76, 5.06, 46.92], [-1.11, 9.8, 46.17], [3.53, 5.1, 45.32], [0.46, 7.97, 45.13], [2.24, 6.02, 45.0], [-0.87, 8.87, 44.88], [3.14, 8.39, 44.75], [4.91, 5.59, 44.63], [1.84, 7.47, 44.44], [-0.64, 9.8, 43.59], [1.6, 7.43, 42.84], [-0.87, 9.84, 41.99], [3.17, 5.6, 41.8], [4.94, 8.39, 41.67], [1.84, 6.49, 41.55], [-1.26, 8.39, 41.43], [0.51, 10.34, 41.3], [4.55, 5.1, 41.11], [2.07, 7.43, 40.26], [4.3, 5.05, 39.51], [1.79, 7.52, 38.67], [-1.32, 10.42, 38.22], [0.48, 8.45, 38.38], [4.51, 8.88, 38.22], [1.4, 6.1, 38.02], [3.14, 8.06, 37.95], [0.11, 9.86, 37.71], [4.52, 5.31, 37.0], [-0.02, 9.71, 36.1], [4.44, 5.14, 35.43], [1.56, 7.78, 35.23], [3.29, 5.94, 34.6], [0.24, 8.68, 34.88], [4.28, 8.27, 34.91], [-1.17, 7.83, 34.69], [2.89, 7.56, 34.25], [0.46, 9.46, 33.5], [0.31, 12.28, 52.75], [-1.82, 5.22, 51.19], [2.21, 10.48, 51.82], [-3.03, 6.16, 51.6], [0.86, 11.44, 51.6], [-2.29, 3.73, 51.09], [-0.33, 0.83, 51.01], [3.46, 9.94, 51.02], [1.24, 12.2, 50.18], [3.17, 9.75, 49.45], [0.88, 12.22, 48.63], [-2.21, 5.61, 48.53], [-0.43, 13.16, 48.34], [-3.59, 6.46, 48.17], [0.43, 10.79, 48.04], [-4.87, 5.54, 47.84], [6.27, 7.48, 47.76], [3.76, 9.8, 46.92], [6.0, 7.43, 46.17], [3.53, 9.84, 45.32], [0.46, 12.72, 45.13], [2.24, 10.76, 45.0], [6.24, 6.49, 44.88], [-3.97, 6.01, 44.75], [-2.2, 3.22, 44.63], [1.84, 12.22, 44.44], [6.47, 7.43, 43.59], [1.6, 12.17, 42.84], [6.23, 7.47, 41.99], [3.17, 10.34, 41.8], [-2.16, 6.02, 41.67], [1.84, 11.24, 41.55], [5.84, 6.01, 41.43], [0.51, 0.84, 41.3], [-2.56, 2.73, 41.11], [-5.04, 5.06, 40.26], [4.3, 9.8, 39.51], [1.8, 12.24, 38.67], [5.82, 7.93, 38.34], [0.54, 13.19, 38.31], [-2.65, 6.56, 38.17], [1.37, 10.81, 38.05], [-3.94, 5.6, 37.96], [0.13, 0.38, 37.7], [-2.29, 2.76, 36.97], [-0.03, 0.29, 36.07], [-2.54, 2.67, 35.4], [1.45, 12.63, 35.01], [3.25, 10.65, 34.99], [0.12, 13.56, 34.8], [-2.99, 5.96, 34.7], [-1.2, 12.55, 34.77], [-4.27, 4.97, 34.38], [-6.98, 7.1, 33.34]], "relaxed_positions_A": [[3.63, 3.91, 7.73], [2.03, 5.37, 7.98], [-1.62, 12.12, 7.93], [-0.09, 7.72, 10.04], [-3.64, 9.92, 9.77], [3.83, 6.9, 10.08], [0.22, 3.66, 10.11], [-1.59, 12.23, 12.2], [1.99, 5.5, 12.19], [0.02, 0.05, 12.52], [-3.54, 10.63, 12.58], [1.6, 1.99, 12.86], [-1.99, 8.7, 12.86], [0.04, 6.72, 15.06], [3.6, 3.96, 15.06], [-3.67, 7.15, 15.06], [-0.12, 10.66, 15.06], [-1.95, 8.72, 17.28], [1.6, 1.96, 17.28], [3.55, 3.56, 17.57], [0.0, 0.0, 17.57], [1.95, 5.52, 17.86], [-1.6, 12.28, 17.86], [-0.04, 7.52, 20.09], [-3.6, 10.28, 20.09], [3.67, 7.1, 20.09], [0.12, 3.58, 20.09], [-1.6, 12.28, 22.31], [1.95, 5.52, 22.31], [0.0, 0.0, 22.6], [3.55, 3.56, 22.6], [1.6, 1.96, 22.89], [-1.95, 8.72, 22.89], [0.04, 6.72, 25.12], [3.6, 3.96, 25.12], [-3.67, 7.15, 25.12], [-0.12, 10.66, 25.12], [-1.83, 8.91, 27.28], [1.66, 1.72, 27.47], [3.5, 3.55, 27.65], [-0.02, 14.18, 27.51], [1.77, 5.32, 27.88], [5.34, 5.41, 28.07], [-0.12, 7.56, 29.95], [-3.68, 10.09, 30.17], [3.37, 7.19, 30.0], [0.03, 3.59, 30.11], [-1.32, 10.89, 32.74], [1.98, 5.34, 32.19], [-3.8, 10.37, 32.67], [-3.48, 3.91, 7.73], [-5.08, 5.37, 7.98], [-1.62, 5.0, 7.93], [-0.09, 0.6, 10.04], [3.47, 9.92, 9.77], [-3.28, 6.9, 10.08], [0.22, 10.78, 10.11], [-1.59, 5.11, 12.2], [-5.12, 5.5, 12.19], [0.02, 7.17, 12.52], [3.57, 10.63, 12.58], [1.6, 9.11, 12.86], [5.12, 8.7, 12.86], [0.04, 13.84, 15.06], [-3.51, 3.96, 15.06], [3.44, 7.15, 15.06], [-0.12, 3.54, 15.06], [5.15, 8.72, 17.28], [1.6, 9.08, 17.28], [3.55, 10.68, 17.57], [0.0, 7.12, 17.57], [-5.15, 5.52, 17.86], [-1.6, 5.16, 17.86], [-0.04, 0.4, 20.09], [3.51, 10.28, 20.09], [-3.44, 7.1, 20.09], [0.12, 10.71, 20.09], [-1.6, 5.16, 22.31], [-5.15, 5.52, 22.31], [0.0, 7.12, 22.6], [3.55, 10.68, 22.6], [1.6, 9.08, 22.89], [5.15, 8.72, 22.89], [0.04, 13.84, 25.12], [-3.51, 3.96, 25.12], [3.44, 7.15, 25.12], [-0.12, 3.54, 25.12], [5.3, 8.88, 27.88], [1.84, 8.95, 27.44], [-3.55, 3.57, 27.44], [0.0, 7.12, 27.58], [-5.31, 5.29, 27.88], [-1.77, 5.18, 27.88], [5.64, 8.55, 32.22], [2.15, 9.72, 31.79], [-3.28, 7.14, 29.72], [-0.08, 10.69, 29.9], [-2.0, 5.4, 32.13], [-5.74, 6.4, 31.32], [-4.38, 4.87, 32.78], [0.31, 2.82, 52.73], [-1.83, 10.0, 51.17], [-4.9, 8.13, 51.8], [-3.03, 10.93, 51.58], [0.85, 1.97, 51.59], [-2.29, 8.51, 51.07], [-0.34, 5.61, 50.99], [-3.65, 7.59, 51.01], [1.23, 2.74, 50.16], [-3.94, 7.4, 49.43], [0.87, 2.76, 48.61], [-2.22, 10.38, 48.52], [-0.43, 3.69, 48.32], [3.51, 4.12, 48.16], [0.43, 1.33, 48.02], [2.23, 3.19, 47.82], [-0.84, 5.13, 47.74], [-3.35, 7.46, 46.9], [-1.11, 5.08, 46.15], [-3.58, 7.5, 45.3], [0.46, 3.25, 45.11], [-4.88, 8.42, 44.98], [-0.87, 4.15, 44.86], [3.13, 3.67, 44.74], [-2.2, 7.99, 44.61], [1.84, 2.75, 44.42], [-0.64, 5.09, 43.57], [1.59, 2.71, 42.82], [-0.88, 5.13, 41.97], [-3.94, 8.0, 41.78], [-2.17, 10.79, 41.65], [-5.28, 8.89, 41.53], [-1.27, 3.67, 41.41], [0.5, 5.62, 41.28], [-2.56, 7.5, 41.09], [2.06, 2.71, 40.24], [-2.81, 7.46, 39.49], [1.78, 2.8, 38.65], [-1.26, 5.72, 38.28], [0.48, 3.74, 38.43], [-2.63, 11.31, 38.18], [1.37, 1.37, 38.01], [3.14, 3.31, 37.94], [0.13, 5.14, 37.71], [-2.59, 7.55, 36.85], [-0.03, 4.9, 36.13], [-2.66, 7.54, 35.23], [1.45, 3.32, 34.6], [-3.88, 8.44, 34.64], [0.07, 4.23, 34.67], [-2.96, 10.76, 35.04], [-1.26, 3.22, 34.51], [-4.15, 9.98, 34.2], [0.0, 5.3, 33.51], [0.31, 7.57, 52.73], [5.28, 7.62, 51.17], [2.2, 5.76, 51.8], [4.07, 8.56, 51.58], [0.85, 6.72, 51.59], [4.82, 6.14, 51.07], [-0.34, 10.36, 50.99], [3.46, 5.22, 51.01], [1.23, 7.49, 50.16], [3.17, 5.03, 49.43], [0.87, 7.51, 48.61], [4.89, 8.01, 48.52], [-0.43, 8.44, 48.32], [3.51, 8.87, 48.16], [0.43, 6.08, 48.02], [2.23, 7.94, 47.82], [-0.84, 9.88, 47.74], [3.76, 5.09, 46.9], [-1.11, 9.83, 46.15], [3.52, 5.13, 45.3], [0.46, 8.0, 45.11], [2.23, 6.04, 44.98], [-0.87, 8.89, 44.86], [3.13, 8.42, 44.74], [4.9, 5.62, 44.61], [1.84, 7.5, 44.42], [-0.64, 9.83, 43.57], [1.59, 7.46, 42.82], [-0.88, 9.87, 41.97], [3.17, 5.63, 41.78], [4.94, 8.42, 41.65], [1.83, 6.52, 41.53], [-1.27, 8.42, 41.41], [0.5, 10.37, 41.28], [4.54, 5.13, 41.09], [2.06, 7.46, 40.24], [4.3, 5.08, 39.49], [1.8, 7.53, 38.64], [-1.3, 10.4, 38.35], [0.49, 8.45, 38.37], [4.53, 8.89, 38.2], [1.41, 6.08, 38.03], [3.17, 8.04, 37.95], [0.11, 9.88, 37.73], [4.65, 5.28, 37.0], [-0.1, 9.8, 36.14], [4.46, 5.18, 35.41], [1.49, 7.89, 35.3], [3.24, 6.02, 34.76], [0.2, 8.81, 34.88], [4.19, 8.38, 34.77], [-1.21, 7.97, 34.64], [2.76, 7.57, 34.25], [0.47, 9.64, 33.55], [0.31, 12.31, 52.73], [-1.83, 5.25, 51.17], [2.2, 10.51, 51.8], [-3.03, 6.19, 51.58], [0.85, 11.47, 51.59], [-2.29, 3.76, 51.07], [-0.34, 0.86, 50.99], [3.46, 9.97, 51.01], [1.23, 12.23, 50.16], [3.17, 9.78, 49.43], [0.87, 12.25, 48.61], [-2.22, 5.64, 48.52], [-0.43, 13.19, 48.32], [-3.6, 6.49, 48.16], [0.43, 10.82, 48.02], [-4.88, 5.57, 47.82], [6.27, 7.51, 47.74], [3.76, 9.83, 46.9], [5.99, 7.46, 46.15], [3.52, 9.87, 45.3], [0.46, 12.75, 45.11], [2.23, 10.79, 44.98], [6.23, 6.52, 44.86], [-3.98, 6.04, 44.74], [-2.2, 3.25, 44.61], [1.84, 12.25, 44.42], [6.46, 7.46, 43.57], [1.59, 12.2, 42.82], [6.23, 7.5, 41.97], [3.17, 10.37, 41.78], [-2.17, 6.04, 41.65], [1.83, 11.27, 41.53], [5.84, 6.04, 41.41], [0.5, 0.87, 41.28], [-2.56, 2.75, 41.09], [-5.04, 5.09, 40.24], [4.3, 9.83, 39.49], [1.8, 12.25, 38.64], [5.85, 7.96, 38.4], [0.55, 13.21, 38.29], [-2.63, 6.58, 38.15], [1.38, 10.81, 38.08], [-3.92, 5.61, 37.95], [0.12, 0.4, 37.69], [-2.28, 2.73, 36.93], [-0.09, 0.34, 36.07], [-2.58, 2.73, 35.36], [1.43, 12.71, 35.05], [3.23, 10.77, 35.07], [0.11, 13.63, 34.77], [-3.01, 6.05, 34.66], [-1.22, 12.63, 34.69], [-4.3, 5.06, 34.38], [-6.93, 7.21, 33.34]], "largest_force_eV_per_A": 0.032}, "notes_on_the_results": {"warnings": ["Sr₃SiO's bare levels, and so the dipole, are those of its partly filled plane, and may be far from a real surface's. So may the line-up, where the crystals hardly bond.", "Alone, the slab of SiO₂ has states deep in its gap, as a face that isn't fully reconstructed does. Its bare levels, the dipole and the work may therefore be far from a real surface's, and so may the line-up where the crystals hardly bond.", "The joined cell has next to no gap in r²SCAN, so the offsets depend on how the states there are filled.", "The joined cell has rearranged, moving an atom of Sr in Sr₃SiO by 2.7 Å, and another search could end elsewhere.", "The crystals have begun to react or mix, and the values include that. These atoms have lost at least half of their shortest bonds to their own crystal, and are bonded to the other: 2 Sr of Sr₃SiO (from O to O).", "Alone, the slab of Sr₃SiO has rearranged, moving an atom of Sr by 2.8 Å. Its bare levels are that slab's, and the work is measured against it.", "Alone, the slab of SiO₂ has rearranged, moving an atom of O by 1.9 Å. Its bare levels are that slab's, and the work is measured against it.", "The joined cell is the search's own, and wasn't started again from the lower bare film, so it may not be the lowest. A lower one would have a higher work, and could have another line-up and dipole.", "The comparison with measurements had each search's own bare slabs and joined cell, so it doesn't test a work that is found this way."]}, "run_times": ["structure search with the learned potential PET-MAD and D3 (262 atoms): 1,131 s on 16 vCPUs (AMD EPYC).", "r²SCAN+rVV10 potentials and edges of a bulk crystal in our DFT code, 2 runs (9 to 20 atoms): 8 s each on 16 vCPUs (AMD EPYC).", "HSE06 band edges of a bulk crystal in our DFT code (20 atoms): 11 s on 60 vCPUs (AMD EPYC).", "HSE06 band edges of a bulk crystal in our DFT code (9 atoms): 16 s on 16 vCPUs (AMD EPYC).", "r²SCAN+rVV10 relaxation of a slab in our DFT code, 3 runs (100 to 262 atoms): 103 to 1,288 s each on 16 vCPUs (AMD EPYC).", "r²SCAN+rVV10 single point of a slab in our DFT code, 3 runs (100 to 262 atoms): 38 to 233 s each on 16 vCPUs (AMD EPYC, Intel Xeon).", "r²SCAN+rVV10 relaxation of the film that starts from the table's slab in our DFT code (162 atoms): 333 s on 16 vCPUs (Intel Xeon).", "r²SCAN+rVV10 single point of the film that starts from the table's slab in our DFT code (162 atoms): 253 s on 16 vCPUs (Intel Xeon).", "HSE06 band edges of Sr₃SiO, at listed points and over the zone, in our DFT code (20 atoms): 14 s on 16 vCPUs (Intel Xeon).", "HSE06 band edges of SiO₂, at listed points and over the zone, in our DFT code (9 atoms): 8 s on 16 vCPUs (AMD EPYC)."]}